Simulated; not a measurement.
{"formula": "La12Mn5C15", "space_group": "P-62m", "property": "Bader charges", "method": {"name": "r²SCAN, with Bader's analysis of the density", "program": "our DFT code", "known_error": "In our tests on over 100 crystals, our DFT code's and VASP's mean charges of an element differed by 0.01 e in the median, and by about 0.3 e at most, in perchlorates, where our DFT code's match a calculation with all the electrons."}, "notes": ["Sites are numbered by element in the order of the structure's list, and are given only where an element's atoms differ by 0.05 e or more.", "A Bader charge is not an oxidation state: in a salt it's usually smaller, and in an alloy it also counts how the atoms share the space.", "Our own script averages the atoms' charges, and gives any maximum of the density on a bond between two like atoms of a non-metal or metalloid to those atoms.", "Electrons between the atoms, as in an electride, count as an atom's unless the density has a maximum there.", "The remaining notes are on the crystal's structure and ground state.", "r²SCAN can give a metal moments that are too large, or that the real one lacks, and can choose the wrong order."], "structure": {"cell": {"a": 10.963, "c": 5.46}, "sites": [["La", "3f", 0.206, 0, 0], ["La", "3f", 0.5805, 0, 0], ["La", "6k", 0.1874, 0.4585, 0.5], ["Mn", "2c", "1/3", "2/3", 0], ["Mn", "3g", 0.8464, 0, 0.5], ["C", "3g", 0.1943, 0, 0.5], ["C", "3g", 0.5579, 0, 0.5], ["C", "3g", 0.6805, 0, 0.5], ["C", "6j", 0.1991, 0.4888, 0]], "relaxed_in": "r²SCAN", "starting_structure": "a guess, made by putting other elements into another crystal's structure, and relaxing or resizing it with learned potentials"}, "values": {"mean_charges_e": {"La": 1.55, "Mn": 0.52, "C": -1.42}, "charges_of_unlike_sites_e": {"La1": 1.48, "La2": 1.68, "La3": 1.53, "Mn1": 0.58, "Mn2": 0.48, "C1": -1.72, "C2": -1.04, "C3": -1.13, "C4": -1.59}, "mean_basin_volumes_Å3": {"La": 21.9, "Mn": 14.9, "C": 15.4}}, "ground_state": {"method": "r²SCAN", "program": "our DFT code", "energy_above_hull_meV_per_atom": 16, "magnetic_order": "antiferromagnetic"}, "run_times": {"this_property": ["Our DFT code, r²SCAN single point with Bader charges (64 atoms, 162 k-points, spin-polarised): 76 min on 16 vCPUs (Intel Xeon)."]}}